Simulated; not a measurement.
{"material": "P6₃/mmc Dy(10-10) on Ia-3 Y₂O₃(110)", "family": "metals on semiconductors and insulators", "design": {"substrate": "Y2O3", "film": "Dy", "fit": 1}, "method": "One abrupt interface between two stoichiometric slabs in vacuum, at 0 K, with the film strained to the substrate. Indices are on the axes of each space group's standard setting. Each crystal was relaxed beforehand in r²SCAN+rVV10 in VASP. The learned potential PET-MAD ranked its faces and endings, and with D3 chose the arrangement, and but for magnetic metals and some other magnets set the film's thinning and inner displacements and each slab's far face, which DFT holds as they are. r²SCAN+rVV10 in our DFT code (PAW, 480 eV, dipole correction) relaxed up to 6 Å on each side of the interface, and the same atoms of each slab alone, for up to three pairs of endings. The values are those of the pair with the highest work of separation less the cost of its two cuts, which is the potential's less what the bare slabs gain in DFT. Band edges are those of the unstrained bulk crystals in HSE06, plus any spin–orbit shift from r²SCAN in VASP, lined up by the atoms' potentials in each slab's middle, and followed to the interface along any field there.", "check_against_measurements": {"summary": "The barriers were compared with published measurements on 249 pairs, whatever face was measured and with a pair's two barriers related by its measured gap, and were 0.45 eV off for electrons and 0.53 for holes (root mean square), with the largest misses on wide gaps. Their differences between two substrates under one metal beat predicting none, though for electrons only narrowly without the gaps of over 5 eV, but those between two metals on one substrate didn't: they were 0.44 eV off against 0.38, though 70% of those measured at 0.2 eV or more had the right sign. The works were compared with those of 62 pairs, mostly from liquid drops on ceramics or glass and then raised by 28% (the median by which the solid metals' calculated surface energies exceed their liquids' measured surface tensions), and were 0.76 J/m² too high on average, most of all on nitrides, SiC and diamond, and their differences were worse than predicting none (1.04 against 0.54 J/m²). The dipole is unchecked. Where two metals' barriers were calculated to differ by 0.65 eV or more, the measured difference was typically a third of that, so a ranking of metals is the calculation's, and may not hold in real contacts. The 25 electron barriers that were calculated at 0.6 eV or less, with 1.5 eV or more for holes, were 0.5 eV too low on average. About a fifth of the library was added after this comparison: most of its magnets, ordered alloys and semimetals, every crystal of over 24 atoms, and those with Pr, Nd or a noble gas. Eleven electron barriers with those metals, seven of them Cr's, were then 0.77 eV off, or 0.43 without Cr on BN, which was 2.2 eV too low. Three more were stopped unfinished.", "properties": {"electron barrier": {"bar": "missed, with an error in a change of substrate of 0.63 eV, against a bar of 0.40 and 1.31 for predicting no change", "least_change_taken_as_resolved": "0.65 eV"}, "hole barrier": {"bar": "missed, with an error in a change of substrate of 0.80 eV, against a bar of 0.40 and 1.71 for predicting no change", "least_change_taken_as_resolved": "0.8 eV"}}, "failed": {"a barrier's change between two metals on one substrate": "an error of 0.44 eV, against a bar of 0.40 and 0.38 for predicting no change", "work of separation": "an error in a change of 1.04 J/m², against a bar of 0.45 and 0.54 for predicting no change"}}, "known_limit": "Against measurements of liquid metals on crystals with a gap, this method's works of separation did worse than predicting no change. They are those of ideal, clean faces, and can be many times the measured ones, above all on diamond, SiC and nitrides. Where our DFT code holds a lanthanide's 4f shell in the core, it uses pslibrary's PAW files with an added f projector. That projector was set by agreement with VASP, so a repeat in VASP isn't wholly independent.", "warnings": ["The 4f electrons of Dy are held in the core, as for a trivalent atom, by pslibrary's PAW files with an added f projector that was set by agreement with VASP.", "Only those faces of Y₂O₃ that have small cells were tried, so it may have one of lower energy.", "Nothing tests whether the two crystals would react, or whether this interface could be grown. Other faces, endings or oxygen contents can give very different values."], "substrate": {"formula": "Y2O3", "space_group": "Ia-3", "lattice_lengths_A": [10.585, 10.585, 10.585], "face": "(110)", "cells_in_the_ending": 1, "outer_planes_before_relaxing": "Y₃O₃, YO₃ at 0.4 Å, YO₃ at 1.9 Å, Y₃O₂ at 2.2 Å", "hse06_gap_eV": 5.68, "r2scan_rvv10_gap_without_spin_orbit_coupling_eV": 4.61, "spin_orbit_coupling_included": true, "bare_ionisation_energy_eV": 5.92, "bare_electron_affinity_eV": 0.25}, "film": {"formula": "Dy", "space_group": "P6_3/mmc", "lattice_lengths_A": [3.62, 3.62, 5.563], "face": "(10-10)", "cells_in_the_ending": 1, "outer_planes_before_relaxing": "Dy, Dy at 1.0 Å", "note": "The lattice lengths are the unstrained crystal's, and the bare levels the strained film's.", "bare_work_function_eV": 3.48}, "fit": "4 cells of Dy(10-10) on 1 of Y₂O₃(110), with [2-423] along [1-1-1], in 79.2 Å² and 132 atoms; the film is strained by +3.4% and −4.9% in the plane and +0.2% along its normal", "values": {"electron_barrier_eV": 1.09, "hole_barrier_eV": 4.59, "work_of_separation_J_per_m2": 2.14, "shortest_distance_across_A": 2.15, "interface_dipole_eV": 2.14}, "standard_errors": {"work_of_separation_J_per_m2": 0.02, "electron_barrier_eV": 0.07, "hole_barrier_eV": 0.07, "interface_dipole_eV": 0.02}, "definitions": {"electron_barrier_eV": "The substrate's conduction edge less the Fermi level.", "hole_barrier_eV": "The Fermi level less the substrate's valence edge.", "work_of_separation_J_per_m2": "The energy to part the interface into two relaxed slabs, with the film still strained.", "shortest_distance_across_A": "The shortest distance between an atom of the substrate and one of the film.", "interface_dipole_eV": "How far joining raises the film's levels against the substrate's, from where a common vacuum level puts them.", "standard_errors": "Rough allowances for tied endings, a field in a slab, charge in r²SCAN's bands or a semimetal's gap on the k-mesh. They aren't statistical, and leave out the method's own error."}, "search": ["the learned potential PET-MAD, with D3's dispersion, relaxed 32 placings of 2 pairs of endings, and has a work of separation of 2.23 J/m² for this one", "Y₂O₃ ends, before relaxing and in one cell of its face, in Y₃O₃, YO₃ at 0.4 Å, YO₃ at 1.9 Å, Y₃O₂ at 2.2 Å", "Dy ends, before relaxing and in one cell of its face, in Dy, Dy at 1.0 Å", "the potential has no spin, and was given Y in place of Dy"], "other_endings": ["in the same DFT with Y₂O₃ ending in YO₃, Y₃O₂ at 0.4 Å, O at 0.6 Å, Y₃O₃ at 2.1 Å, which ranks 0.04 J/m² behind: electron barrier 0.96 eV, hole barrier 4.72 eV, dipole +2.10 eV and work of separation 2.11 J/m² (its joined cell's furthest atom, of Dy, moved 0.53 Å; less sure, for a field in a slab)", "another pair of endings ties with the first, in this ranking or in the potential's alone, so its values could have come first"], "bonding": "shortest distance across 2.15 Å (Dy–O, the film's atom first); contacts within 1.17 times their covalent radii and 0.7 Å of both atoms' shortest: Dy–O 7.6 per nm² at 2.15–2.29 Å, Dy–Y 5.0 per nm² at 3.45–3.73 Å", "structure": {"cell_A": [[9.167, 0.0, 0.0], [-3.056, 8.643, 0.0], [0.0, 0.0, 43.2]], "symbols": "O Y O O Y Y O O Y O Y O O O Y Y O O O Y O Y O O Y Y O O Y O Y O O O Y Y O O O Y O Y O O Y Y O O Y O Y O O O Y Y O O O Y O Y O O Y Y O O Y O Y O O O Y Y O O O Y O Y O O Y Y O O Y O Y O O O Y Y O O O Y Dy Dy Dy Dy Dy Dy Dy Dy Dy Dy Dy Dy Dy Dy Dy Dy Dy Dy Dy Dy Dy Dy Dy Dy Dy Dy Dy Dy Dy Dy Dy Dy", "substrate_atoms": 100, "positions_from_the_learned_potential_A": [[0.86, 4.26, 6.61], [4.31, 0.22, 6.8], [3.83, 2.34, 6.67], [6.65, 5.92, 6.83], [1.54, 2.23, 6.98], [4.61, 6.53, 7.01], [2.45, 6.98, 6.87], [-0.66, 1.96, 7.18], [-1.24, 4.17, 7.15], [2.27, 0.02, 7.22], [1.72, 5.35, 8.32], [5.25, 7.83, 8.55], [5.25, 0.82, 8.62], [4.04, 5.23, 8.6], [4.41, 3.0, 8.71], [-1.72, 7.27, 8.63], [6.6, 3.38, 8.85], [2.09, 3.11, 8.9], [-0.47, 5.4, 8.85], [7.48, 1.26, 8.96], [-0.73, 8.54, 10.27], [4.38, 6.63, 10.39], [2.06, 6.44, 10.34], [-0.46, 2.31, 10.53], [-1.51, 4.33, 10.6], [4.58, 0.0, 10.62], [6.59, 6.34, 10.67], [4.05, 2.21, 10.84], [1.74, 2.03, 10.84], [6.85, 0.08, 10.93], [-1.33, 7.42, 12.23], [6.58, 3.24, 12.3], [4.05, 5.59, 12.31], [-0.47, 5.26, 12.39], [1.73, 5.68, 12.47], [7.84, 1.36, 12.47], [2.06, 3.47, 12.55], [0.86, 7.84, 12.62], [0.86, 0.81, 12.63], [4.38, 3.38, 12.71], [3.92, 8.64, 14.02], [7.44, 4.46, 14.1], [-2.33, 6.71, 14.1], [3.78, 1.84, 14.26], [4.58, 6.48, 14.34], [1.53, 2.16, 14.34], [-0.73, 2.48, 14.42], [2.33, 6.25, 14.58], [1.73, 8.5, 14.58], [5.25, 4.33, 14.66], [7.84, 0.94, 15.97], [2.19, 3.52, 16.05], [-0.86, 5.12, 16.06], [0.99, 0.85, 16.13], [-1.73, 7.28, 16.21], [4.38, 2.96, 16.21], [0.47, 7.7, 16.29], [5.12, 7.38, 16.37], [5.64, 1.08, 16.38], [1.33, 5.54, 16.45], [5.38, 4.23, 17.76], [1.33, 2.3, 17.84], [8.17, 2.12, 17.84], [2.58, 6.62, 18.0], [4.58, 0.0, 18.08], [-1.53, 4.32, 18.08], [3.53, 2.02, 18.16], [-2.06, 6.52, 18.32], [4.78, 6.34, 18.33], [0.73, 4.41, 18.4], [4.77, 3.1, 19.69], [0.49, 7.56, 19.84], [1.0, 1.25, 19.82], [5.63, 0.93, 19.91], [7.83, 1.35, 19.91], [1.72, 5.68, 19.94], [5.11, 7.78, 20.07], [6.96, 3.51, 20.11], [3.9, 5.11, 20.15], [-1.72, 7.7, 20.16], [0.86, 4.33, 21.56], [4.4, 0.13, 21.61], [3.8, 2.38, 21.63], [6.84, 6.2, 21.77], [1.54, 2.17, 21.81], [4.57, 6.46, 21.82], [2.33, 6.8, 21.96], [8.45, 1.91, 22.04], [-1.34, 4.19, 22.02], [2.21, 0.02, 22.16], [1.67, 5.26, 23.49], [5.23, 7.7, 23.66], [5.22, 0.8, 23.71], [3.99, 5.19, 23.64], [4.42, 3.01, 23.69], [-1.68, 7.36, 23.64], [6.65, 3.35, 23.73], [2.07, 3.03, 23.87], [-0.57, 5.4, 23.86], [7.43, 1.14, 23.8], [0.01, 6.54, 36.59], [6.12, 5.45, 35.5], [-1.52, 7.61, 33.48], [-1.52, 4.37, 32.45], [0.01, 6.52, 30.3], [0.0, 3.31, 29.17], [-1.54, 7.58, 27.21], [7.62, 4.28, 25.52], [3.07, 4.37, 36.59], [0.0, 3.29, 35.5], [1.53, 5.45, 33.48], [1.53, 2.21, 32.45], [3.06, 4.35, 30.28], [3.06, 1.09, 29.18], [1.56, 5.5, 27.25], [1.58, 2.22, 25.85], [0.01, 0.05, 36.59], [3.06, 7.61, 35.5], [7.65, 1.13, 33.48], [4.59, 6.53, 32.45], [0.02, 0.06, 30.29], [6.11, 5.45, 29.17], [7.68, 1.11, 27.29], [4.53, 6.45, 25.39], [6.12, 2.21, 36.59], [3.06, 1.13, 35.5], [4.59, 3.29, 33.48], [4.59, 0.05, 32.45], [6.12, 2.21, 30.31], [3.07, 7.61, 29.19], [4.6, 3.25, 27.33], [4.61, 0.08, 25.74]], "relaxed_positions_A": [[0.86, 4.26, 6.61], [4.31, 0.22, 6.8], [3.83, 2.34, 6.67], [6.65, 5.92, 6.83], [1.54, 2.23, 6.98], [4.61, 6.53, 7.01], [2.45, 6.98, 6.87], [-0.66, 1.96, 7.18], [-1.24, 4.17, 7.15], [2.27, 0.02, 7.22], [1.72, 5.35, 8.32], [5.25, 7.83, 8.55], [5.25, 0.82, 8.62], [4.04, 5.23, 8.6], [4.41, 3.0, 8.71], [-1.72, 7.27, 8.63], [6.6, 3.38, 8.85], [2.09, 3.11, 8.9], [-0.47, 5.4, 8.85], [7.48, 1.26, 8.96], [-0.73, 8.54, 10.27], [4.38, 6.63, 10.39], [2.06, 6.44, 10.34], [-0.46, 2.31, 10.53], [-1.51, 4.33, 10.6], [4.58, 0.0, 10.62], [6.59, 6.34, 10.67], [4.05, 2.21, 10.84], [1.74, 2.03, 10.84], [6.85, 0.08, 10.93], [-1.33, 7.42, 12.23], [6.58, 3.24, 12.3], [4.05, 5.59, 12.31], [-0.47, 5.26, 12.39], [1.73, 5.68, 12.47], [7.84, 1.36, 12.47], [2.06, 3.47, 12.55], [0.86, 7.84, 12.62], [0.86, 0.81, 12.63], [4.38, 3.38, 12.71], [3.92, 8.64, 14.02], [7.44, 4.46, 14.1], [-2.33, 6.71, 14.1], [3.78, 1.84, 14.26], [4.58, 6.48, 14.34], [1.53, 2.16, 14.34], [-0.73, 2.48, 14.42], [2.33, 6.25, 14.58], [1.73, 8.5, 14.58], [5.25, 4.33, 14.66], [7.84, 0.94, 15.97], [2.19, 3.52, 16.05], [-0.86, 5.12, 16.06], [0.99, 0.85, 16.13], [-1.73, 7.28, 16.21], [4.38, 2.96, 16.21], [0.47, 7.7, 16.29], [5.12, 7.38, 16.37], [5.64, 1.08, 16.38], [1.33, 5.54, 16.45], [5.38, 4.23, 17.76], [1.33, 2.3, 17.84], [8.17, 2.12, 17.84], [2.58, 6.62, 18.0], [4.58, 0.0, 18.08], [-1.53, 4.32, 18.08], [3.53, 2.02, 18.16], [-2.06, 6.52, 18.32], [4.78, 6.34, 18.33], [0.73, 4.41, 18.4], [4.78, 3.09, 19.72], [0.48, 7.57, 19.81], [1.0, 1.26, 19.79], [5.63, 0.93, 19.89], [7.84, 1.35, 19.94], [1.73, 5.69, 19.96], [5.11, 7.78, 20.03], [6.97, 3.51, 20.09], [3.91, 5.12, 20.12], [-1.72, 7.71, 20.18], [0.88, 4.32, 21.54], [4.4, 0.13, 21.64], [3.81, 2.38, 21.61], [6.84, 6.19, 21.74], [1.55, 2.16, 21.84], [4.56, 6.47, 21.84], [2.31, 6.79, 21.92], [8.46, 1.9, 22.03], [-1.33, 4.19, 22.03], [2.2, -0.0, 22.14], [1.68, 5.26, 23.49], [5.22, 7.71, 23.62], [5.2, 0.81, 23.69], [3.99, 5.21, 23.6], [4.45, 3.05, 23.7], [-1.69, 7.33, 23.64], [6.66, 3.35, 23.69], [2.07, 3.03, 23.84], [-0.57, 5.38, 23.83], [7.43, 1.14, 23.81], [0.04, 6.59, 36.42], [6.14, 5.5, 35.33], [-1.49, 7.66, 33.31], [-1.49, 4.42, 32.28], [0.03, 6.58, 30.15], [0.01, 3.37, 29.04], [-1.51, 7.69, 27.17], [7.61, 4.28, 25.53], [3.09, 4.43, 36.42], [0.03, 3.34, 35.33], [1.56, 5.5, 33.31], [1.56, 2.26, 32.28], [3.08, 4.43, 30.17], [3.09, 1.14, 29.1], [1.53, 5.56, 27.21], [1.61, 2.3, 25.81], [0.04, 0.1, 36.42], [3.09, 7.66, 35.33], [7.67, 1.18, 33.31], [4.62, 6.58, 32.28], [0.03, 0.1, 30.16], [6.14, 5.51, 28.99], [7.7, 1.15, 27.25], [4.52, 6.46, 25.41], [6.15, 2.27, 36.42], [3.09, 1.18, 35.33], [4.62, 3.34, 33.31], [4.62, 0.1, 32.28], [6.15, 2.26, 30.18], [3.1, 7.64, 29.06], [4.58, 3.28, 27.31], [4.64, 0.16, 25.74]], "largest_force_eV_per_A": 0.04}, "run_times": ["structure search with the learned potential PET-MAD and D3 (132 atoms): 302 s on 16 vCPUs (AMD EPYC).", "r²SCAN+rVV10 potentials and edges of a bulk crystal in our DFT code (40 atoms): 9 s on 16 vCPUs (AMD EPYC).", "HSE06 band edges of a bulk crystal in our DFT code (40 atoms): 12 s on 60 vCPUs (AMD EPYC).", "r²SCAN+rVV10 relaxation of a slab in our DFT code, 2 runs (132 atoms): 792 to 861 s each on 16 vCPUs (AMD EPYC, Intel Xeon).", "r²SCAN+rVV10 single point of a slab in our DFT code, 5 runs (32 to 132 atoms): 47 to 298 s each on 16 vCPUs (AMD EPYC, Intel Xeon).", "r²SCAN+rVV10 relaxation of a slab in our DFT code, 3 runs (32 to 100 atoms): 42 to 79 s each on 16 vCPUs (AMD EPYC, Intel Xeon)."]}